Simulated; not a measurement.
{"material": "R-3m GeSb₂Te₄(0001) on Ibam Ba₂ZnSb₂(010)", "family": "junctions of semiconductors and insulators", "design": {"substrate": "Ba2ZnSb2", "film": "GeSb2Te4", "fit": 1}, "method": "One abrupt interface between two stoichiometric slabs in vacuum, at 0 K, with the film strained to the substrate. Indices are on the axes of each space group's standard setting. Each crystal was relaxed beforehand in r²SCAN+rVV10 in VASP. The learned potential PET-MAD ranked its faces and endings, and with D3 chose the arrangement, and but for magnetic metals and some other magnets set the film's thinning and inner displacements and each slab's far face, which DFT holds as they are. r²SCAN+rVV10 in our DFT code (PAW, 480 eV, dipole correction) relaxed up to 6 Å on each side of the interface, and the same atoms of each slab alone, for up to three pairs of endings. The values are those of the pair with the highest work of separation less the cost of its two cuts, which is the potential's less what the bare slabs gain in DFT. Band edges are those of the unstrained bulk crystals in HSE06, plus any spin–orbit shift, lined up by the atoms' potentials in each slab's middle, and followed to the interface along any field there. The spin–orbit shifts of GeSb₂Te₄ are HSE06's own, on that build. They're how far the whole zone's edges move, against the mean potential, when the coupling is turned on. The spin–orbit shifts of Ba₂ZnSb₂ are from r²SCAN in VASP.", "check_against_measurements": {"summary": "The valence offsets were compared with published measurements on 103 pairs, whatever face was measured, and the conduction offsets on 40, many of them derived from measured gaps. They were 0.91 and 0.93 eV off (root mean square). Half of the valence offsets were within 0.38 eV, but 19 missed by over 1 eV, and the worst by 3.9 eV. Sorted afterwards, those with a face that is said to be made neutral by a partly filled plane, or with a warning of a field, did no better than predicting no change, and those with a gap of over 6 eV were about 1.2 eV off. The work and the dipole are unchecked. About a fifth of the library was added after this comparison: most of its magnets, ordered alloys and semimetals, every crystal of over 24 atoms, and those with Pr, Nd or a noble gas.", "properties": {"valence offset": {"bar": "missed, with a mean error in a change of 0.92 eV, against a bar of 0.35 and 1.76 for predicting no change", "least_change_taken_as_resolved": "0.95 eV"}, "conduction offset": {"bar": "missed, with a mean error in a change of 0.70 eV, against a bar of 0.35 and 1.42 for predicting no change", "least_change_taken_as_resolved": "0.95 eV"}}}, "known_limit": "Our DFT code often warns that a k-mesh, which is shifted off Γ, lacks the crystal's symmetry. For 107 bulk crystals with that warning, the HSE06 gaps were within 0.1 eV of VASP's. Its effect on the slabs is untested.", "warnings": ["GeSb₂Te₄ is a small ordered cell, which stands for a crystal whose mixed atoms are usually disordered. Its gap and band edges may differ from a random one's by a few tenths of an eV.", "Nothing tests how far the two crystals would react in time, or whether this interface could be grown. Other faces, endings or oxygen contents can give very different values."], "caution": "Some of these results are doubtful; see the notes after them.", "substrate": {"formula": "Ba2ZnSb2", "space_group": "Ibam", "lattice_lengths_A": [7.205, 14.174, 6.968], "face": "(010)", "cells_in_the_ending": 1, "outer_planes_before_relaxing": "Ba₂, Sb₂ at 0.4 Å, Zn₂ at 1.9 Å", "on_the_relaxed_bare_face": "each element's outermost atom lies at a depth of 0.0 Å for Ba, 0.3 Å for Sb and 1.9 Å for Zn", "hse06_gap_eV": 0.62, "r2scan_rvv10_gap_without_spin_orbit_coupling_eV": 0.56, "spin_orbit_coupling_included": true, "bare_ionisation_energy_eV": 3.0, "bare_electron_affinity_eV": 2.38}, "film": {"formula": "GeSb2Te4", "space_group": "R-3m", "lattice_lengths_A": [4.26, 4.26, 41.25], "face": "(0001)", "cells_in_the_ending": 1, "outer_planes_before_relaxing": "Te, Sb at 1.7 Å", "on_the_relaxed_bare_face": "each element's outermost atom lies at a depth of 0.0 Å for Te, 1.7 Å for Sb and 5.5 Å for Ge", "note": "The lattice lengths are the unstrained crystal's, and the bare levels the strained film's.", "hse06_gap_eV": 0.12, "r2scan_rvv10_gap_without_spin_orbit_coupling_eV": 0.31, "spin_orbit_coupling_included": true, "bare_ionisation_energy_eV": 4.47, "bare_electron_affinity_eV": 4.34}, "fit": "10 cells of GeSb₂Te₄(0001) on 3 of Ba₂ZnSb₂(010), with [10-10] along [100], in 150.6 Å² and 260 atoms; the film is strained by −1.8% and −2.4% in the plane and +2.3% along its normal", "values": {"valence_offset_eV": null, "conduction_offset_eV": null, "work_of_separation_J_per_m2": 0.5, "shortest_distance_across_A": 3.49, "interface_dipole_eV": null, "alignment": null}, "standard_errors": {"valence_offset_eV": null, "conduction_offset_eV": null, "interface_dipole_eV": null}, "definitions": {"valence_offset_eV": "The film's valence edge less the substrate's.", "conduction_offset_eV": "The film's conduction edge less the substrate's.", "work_of_separation_J_per_m2": "The energy to part the interface into two relaxed slabs, with the film still strained.", "shortest_distance_across_A": "The shortest distance between an atom of the substrate and one of the film.", "interface_dipole_eV": "How far joining raises the film's levels against the substrate's, from where a common vacuum level puts them.", "standard_errors": "Rough allowances for tied endings, a field in a slab, charge in r²SCAN's bands or a semimetal's gap on the k-mesh. They aren't statistical, and leave out the method's own error."}, "search": ["the learned potential PET-MAD, with D3's dispersion, relaxed 32 placings, and has a work of separation of 0.59 J/m² for this one", "Ba₂ZnSb₂ ends, before relaxing and in one cell of its face, in Ba₂, Sb₂ at 0.4 Å, Zn₂ at 1.9 Å", "GeSb₂Te₄ ends, before relaxing and in one cell of its face, in Te, Sb at 1.7 Å"], "other_endings": [], "bonding": "shortest distance across 3.49 Å (Te–Ba, the film's atom first); contacts within 1.17 times their covalent radii and 0.7 Å of both atoms' shortest: Te–Ba 9.3 per nm² at 3.49–4.09 Å", "structure": {"cell_A": [[0.0, 7.205, 0.0], [-20.905, 0.0, 0.0], [0.0, 0.0, 67.2]], "symbols": "Ba Ba Sb Sb Zn Zn Sb Sb Ba Ba Ba Ba Sb Sb Zn Zn Sb Sb Ba Ba Ba Ba Sb Sb Zn Zn Sb Sb Ba Ba Ba Ba Sb Sb Zn Zn Sb Sb Ba Ba Ba Ba Sb Sb Zn Zn Sb Sb Ba Ba Ba Ba Sb Sb Zn Zn Sb Sb Ba Ba Ba Ba Sb Sb Zn Zn Sb Sb Ba Ba Ba Ba Sb Sb Zn Zn Sb Sb Ba Ba Ba Ba Sb Sb Zn Zn Sb Sb Ba Ba Ba Ba Sb Sb Zn Zn Sb Sb Ba Ba Ba Ba Sb Sb Zn Zn Sb Sb Ba Ba Ba Ba Sb Sb Zn Zn Sb Sb Ba Ba Te Sb Te Ge Te Sb Te Te Sb Te Ge Te Sb Te Te Sb Te Ge Te Sb Te Te Sb Te Ge Te Sb Te Te Sb Te Ge Te Sb Te Te Sb Te Ge Te Sb Te Te Sb Te Ge Te Sb Te Te Sb Te Ge Te Sb Te Te Sb Te Ge Te Sb Te Te Sb Te Ge Te Sb Te Te Sb Te Ge Te Sb Te Te Sb Te Ge Te Sb Te Te Sb Te Ge Te Sb Te Te Sb Te Ge Te Sb Te Te Sb Te Ge Te Sb Te Te Sb Te Ge Te Sb Te Te Sb Te Ge Te Sb Te Te Sb Te Ge Te Sb Te Te Sb Te Ge Te Sb Te Te Sb Te Ge Te Sb Te", "substrate_atoms": 120, "positions_from_the_learned_potential_A": [[-13.93, 5.69, 7.04], [-10.45, 1.53, 7.04], [-10.45, 5.1, 7.39], [-13.93, 2.13, 7.39], [-12.19, 3.61, 8.96], [-8.71, 3.61, 8.96], [-10.45, 2.13, 10.47], [-13.93, 5.09, 10.48], [-6.96, 1.45, 10.88], [-10.45, 5.76, 10.89], [-10.45, 2.14, 14.06], [-13.94, 5.07, 14.06], [-13.94, 1.48, 14.43], [-10.45, 5.73, 14.43], [-8.71, 0.0, 15.99], [-12.19, 0.0, 15.99], [-13.94, 5.73, 17.56], [-10.45, 1.48, 17.56], [-10.45, 5.07, 17.93], [-6.97, 2.14, 17.93], [-13.94, 5.74, 21.14], [-10.45, 1.46, 21.14], [-10.45, 5.08, 21.52], [-13.94, 2.12, 21.52], [-12.19, 3.6, 23.08], [-8.71, 3.6, 23.08], [-10.45, 2.12, 24.65], [-13.94, 5.08, 24.65], [-6.97, 1.46, 25.02], [-10.45, 5.74, 25.02], [-10.44, 2.15, 28.2], [-13.94, 5.0, 28.19], [-13.94, 1.45, 28.56], [-10.44, 5.71, 28.58], [-8.71, 7.19, 30.14], [-12.2, 7.18, 30.09], [-6.98, 5.71, 31.66], [-10.48, 1.46, 31.63], [-10.51, 5.13, 32.19], [-7.02, 2.1, 32.24], [-6.97, 5.69, 7.04], [-3.48, 1.53, 7.04], [-3.48, 5.1, 7.39], [-6.96, 2.13, 7.39], [-5.22, 3.61, 8.96], [-1.74, 3.61, 8.96], [-3.48, 2.13, 10.47], [-6.96, 5.09, 10.48], [-20.9, 1.45, 10.88], [-3.48, 5.76, 10.89], [-3.48, 2.14, 14.06], [-6.97, 5.07, 14.06], [-6.97, 1.48, 14.43], [-3.48, 5.73, 14.43], [-1.74, 0.0, 15.99], [-5.23, 0.0, 15.99], [-6.97, 5.73, 17.56], [-3.48, 1.48, 17.56], [-3.48, 5.07, 17.93], [-0.0, 2.14, 17.93], [-6.97, 5.74, 21.14], [-3.48, 1.46, 21.14], [-3.48, 5.08, 21.52], [-6.97, 2.12, 21.52], [-5.23, 3.6, 23.08], [-1.74, 3.6, 23.08], [-3.48, 2.12, 24.65], [-6.97, 5.08, 24.65], [-0.0, 1.46, 25.02], [-3.48, 5.74, 25.02], [-3.5, 2.14, 28.21], [-6.97, 5.04, 28.2], [-6.97, 1.47, 28.62], [-3.5, 5.71, 28.62], [-1.77, 7.18, 30.15], [-5.23, 7.19, 30.18], [-20.9, 5.71, 31.63], [-3.49, 1.45, 31.68], [-3.45, 5.05, 32.24], [-20.84, 2.03, 32.18], [-20.9, 5.69, 7.04], [-17.42, 1.53, 7.04], [-17.42, 5.1, 7.39], [-20.9, 2.13, 7.39], [-19.16, 3.61, 8.96], [-15.68, 3.61, 8.96], [-17.41, 2.13, 10.47], [-20.9, 5.09, 10.48], [-13.93, 1.45, 10.88], [-17.42, 5.76, 10.89], [-17.42, 2.14, 14.06], [-20.91, 5.07, 14.06], [-20.91, 1.48, 14.43], [-17.42, 5.73, 14.43], [-15.68, 0.0, 15.99], [-19.16, 0.0, 15.99], [0.0, 5.73, 17.56], [-17.42, 1.48, 17.56], [-17.42, 5.07, 17.93], [-13.94, 2.14, 17.93], [-20.91, 5.74, 21.14], [-17.42, 1.46, 21.14], [-17.42, 5.08, 21.52], [0.0, 2.12, 21.52], [-19.16, 3.6, 23.08], [-15.68, 3.6, 23.08], [-17.42, 2.12, 24.65], [0.0, 5.08, 24.65], [-13.94, 1.46, 25.02], [-17.42, 5.74, 25.02], [-17.44, 2.17, 28.18], [-0.03, 5.02, 28.2], [-0.03, 1.46, 28.59], [-17.44, 5.71, 28.56], [-15.69, 7.18, 30.06], [-19.18, 7.19, 30.08], [-13.95, 5.69, 31.61], [-17.42, 1.47, 31.59], [-17.4, 5.22, 32.18], [-13.98, 1.95, 32.17], [-13.58, 1.11, 60.16], [-15.67, 7.11, 58.42], [-13.58, 5.92, 56.37], [-13.58, 1.11, 54.68], [-15.68, 7.12, 52.96], [-15.68, 2.32, 50.91], [-13.59, 1.12, 49.17], [-15.68, 7.11, 46.13], [-13.58, 5.91, 44.39], [-13.59, 1.11, 42.34], [-15.68, 7.12, 40.62], [-15.65, 2.34, 38.9], [-13.59, 1.14, 36.9], [-15.71, 7.14, 35.03], [-17.76, 1.11, 60.16], [-19.85, 7.11, 58.42], [-17.77, 5.92, 56.37], [-17.77, 1.11, 54.68], [-19.86, 7.12, 52.96], [-19.86, 2.32, 50.91], [-17.77, 1.12, 49.17], [-19.86, 7.11, 46.13], [-17.77, 5.91, 44.39], [-17.77, 1.11, 42.34], [-19.86, 7.12, 40.62], [-19.87, 2.35, 38.88], [-17.76, 1.05, 36.83], [-19.8, 7.13, 35.03], [-15.67, 4.71, 60.16], [-17.76, 3.51, 58.42], [-15.68, 2.32, 56.37], [-15.68, 4.72, 54.68], [-17.77, 3.52, 52.96], [-17.77, 5.92, 50.91], [-15.68, 4.73, 49.17], [-17.77, 3.51, 46.13], [-15.68, 2.31, 44.39], [-15.68, 4.72, 42.34], [-17.77, 3.52, 40.62], [-17.77, 5.92, 38.9], [-15.69, 4.76, 36.89], [-17.81, 3.5, 35.16], [-1.04, 1.11, 60.16], [-3.13, 7.11, 58.42], [-1.04, 5.92, 56.37], [-1.04, 1.11, 54.68], [-3.13, 7.12, 52.96], [-3.13, 2.32, 50.91], [-1.04, 1.12, 49.17], [-3.13, 7.11, 46.13], [-1.04, 5.91, 44.39], [-1.04, 1.11, 42.34], [-3.13, 7.12, 40.62], [-3.12, 2.29, 38.91], [-1.02, 1.13, 36.88], [-3.13, 7.14, 35.09], [-19.86, 4.71, 60.16], [-1.04, 3.51, 58.42], [-19.86, 2.32, 56.37], [-19.86, 4.72, 54.68], [-1.04, 3.52, 52.96], [-1.04, 5.92, 50.91], [-19.86, 4.73, 49.17], [-1.04, 3.51, 46.13], [-19.86, 2.31, 44.39], [-19.86, 4.72, 42.34], [-1.04, 3.52, 40.62], [-1.06, 5.92, 38.91], [-19.86, 4.74, 36.88], [-1.07, 3.56, 35.14], [-5.22, 1.11, 60.16], [-7.31, 7.11, 58.42], [-5.22, 5.92, 56.37], [-5.22, 1.11, 54.68], [-7.31, 7.12, 52.96], [-7.31, 2.32, 50.91], [-5.22, 1.12, 49.17], [-7.31, 7.11, 46.13], [-5.22, 5.91, 44.39], [-5.22, 1.11, 42.34], [-7.31, 7.12, 40.62], [-7.31, 2.35, 38.88], [-5.25, 1.11, 36.86], [-7.33, 7.12, 35.06], [-3.13, 4.71, 60.16], [-5.22, 3.51, 58.42], [-3.13, 2.32, 56.37], [-3.13, 4.72, 54.68], [-5.22, 3.52, 52.96], [-5.22, 5.92, 50.91], [-3.13, 4.73, 49.17], [-5.22, 3.51, 46.13], [-3.13, 2.31, 44.39], [-3.13, 4.72, 42.34], [-5.22, 3.52, 40.62], [-5.22, 5.94, 38.91], [-3.14, 4.82, 36.94], [-5.23, 3.54, 35.1], [-9.4, 1.11, 60.16], [-11.49, 7.11, 58.42], [-9.4, 5.92, 56.37], [-9.4, 1.11, 54.68], [-11.49, 7.12, 52.96], [-11.49, 2.32, 50.91], [-9.4, 1.12, 49.17], [-11.5, 7.11, 46.13], [-9.4, 5.91, 44.39], [-9.4, 1.11, 42.34], [-11.49, 7.12, 40.62], [-11.52, 2.31, 38.91], [-9.38, 1.08, 36.85], [-11.48, 7.14, 35.07], [-7.31, 4.71, 60.16], [-9.4, 3.51, 58.42], [-7.31, 2.32, 56.37], [-7.31, 4.72, 54.68], [-9.4, 3.52, 52.96], [-9.4, 5.92, 50.91], [-7.31, 4.73, 49.17], [-9.4, 3.51, 46.13], [-7.31, 2.31, 44.39], [-7.31, 4.72, 42.34], [-9.4, 3.52, 40.62], [-9.4, 5.93, 38.9], [-7.3, 4.71, 36.86], [-9.33, 3.51, 35.1], [-11.49, 4.71, 60.16], [-13.58, 3.51, 58.42], [-11.49, 2.32, 56.37], [-11.49, 4.72, 54.68], [-13.59, 3.52, 52.96], [-13.58, 5.92, 50.91], [-11.49, 4.73, 49.17], [-13.59, 3.51, 46.13], [-11.49, 2.31, 44.39], [-11.5, 4.72, 42.34], [-13.58, 3.52, 40.62], [-13.57, 5.9, 38.9], [-11.46, 4.8, 36.92], [-13.56, 3.56, 35.18]], "relaxed_positions_A": [[-13.93, 5.69, 7.04], [-10.45, 1.53, 7.04], [-10.45, 5.1, 7.39], [-13.93, 2.13, 7.39], [-12.19, 3.61, 8.96], [-8.71, 3.61, 8.96], [-10.45, 2.13, 10.47], [-13.93, 5.09, 10.48], [-6.96, 1.45, 10.88], [-10.45, 5.76, 10.89], [-10.45, 2.14, 14.06], [-13.94, 5.07, 14.06], [-13.94, 1.48, 14.43], [-10.45, 5.73, 14.43], [-8.71, 0.0, 15.99], [-12.19, 0.0, 15.99], [-13.94, 5.73, 17.56], [-10.45, 1.48, 17.56], [-10.45, 5.07, 17.93], [-6.97, 2.14, 17.93], [-13.94, 5.74, 21.14], [-10.45, 1.46, 21.14], [-10.45, 5.08, 21.52], [-13.94, 2.12, 21.52], [-12.19, 3.6, 23.08], [-8.71, 3.6, 23.08], [-10.45, 2.12, 24.65], [-13.94, 5.08, 24.65], [-6.97, 1.46, 25.02], [-10.45, 5.74, 25.02], [-10.45, 2.14, 28.23], [-13.94, 5.04, 28.22], [-13.93, 1.47, 28.58], [-10.44, 5.72, 28.6], [-8.71, 7.2, 30.18], [-12.2, 7.19, 30.14], [-6.97, 5.68, 31.7], [-10.47, 1.49, 31.7], [-10.49, 5.12, 32.13], [-7.0, 2.1, 32.17], [-6.97, 5.69, 7.04], [-3.48, 1.53, 7.04], [-3.48, 5.1, 7.39], [-6.96, 2.13, 7.39], [-5.22, 3.61, 8.96], [-1.74, 3.61, 8.96], [-3.48, 2.13, 10.47], [-6.96, 5.09, 10.48], [-20.9, 1.45, 10.88], [-3.48, 5.76, 10.89], [-3.48, 2.14, 14.06], [-6.97, 5.07, 14.06], [-6.97, 1.48, 14.43], [-3.48, 5.73, 14.43], [-1.74, 0.0, 15.99], [-5.23, 0.0, 15.99], [-6.97, 5.73, 17.56], [-3.48, 1.48, 17.56], [-3.48, 5.07, 17.93], [0.0, 2.14, 17.93], [-6.97, 5.74, 21.14], [-3.48, 1.46, 21.14], [-3.48, 5.08, 21.52], [-6.97, 2.12, 21.52], [-5.23, 3.6, 23.08], [-1.74, 3.6, 23.08], [-3.48, 2.12, 24.65], [-6.97, 5.08, 24.65], [0.0, 1.46, 25.02], [-3.48, 5.74, 25.02], [-3.5, 2.13, 28.24], [-6.97, 5.06, 28.23], [-6.97, 1.48, 28.63], [-3.5, 5.71, 28.63], [-1.76, 7.19, 30.18], [-5.23, 7.19, 30.2], [-20.91, 5.69, 31.69], [-3.49, 1.49, 31.72], [-3.47, 5.07, 32.17], [-20.87, 2.05, 32.13], [-20.9, 5.69, 7.04], [-17.42, 1.53, 7.04], [-17.42, 5.1, 7.39], [-20.9, 2.13, 7.39], [-19.16, 3.61, 8.96], [-15.68, 3.61, 8.96], [-17.41, 2.13, 10.47], [-20.9, 5.09, 10.48], [-13.93, 1.45, 10.88], [-17.42, 5.76, 10.89], [-17.42, 2.14, 14.06], [-20.91, 5.07, 14.06], [-20.91, 1.48, 14.43], [-17.42, 5.73, 14.43], [-15.68, 0.0, 15.99], [-19.16, 0.0, 15.99], [0.0, 5.73, 17.56], [-17.42, 1.48, 17.56], [-17.42, 5.07, 17.93], [-13.94, 2.14, 17.93], [-20.91, 5.74, 21.14], [-17.42, 1.46, 21.14], [-17.42, 5.08, 21.52], [0.0, 2.12, 21.52], [-19.16, 3.6, 23.08], [-15.68, 3.6, 23.08], [-17.42, 2.12, 24.65], [0.0, 5.08, 24.65], [-13.94, 1.46, 25.02], [-17.42, 5.74, 25.02], [-17.43, 2.15, 28.22], [-0.02, 5.05, 28.23], [-0.02, 1.47, 28.6], [-17.43, 5.72, 28.58], [-15.68, 7.19, 30.11], [-19.18, 7.19, 30.13], [-13.94, 5.69, 31.68], [-17.42, 1.5, 31.67], [-17.41, 5.18, 32.1], [-13.96, 2.0, 32.1], [-13.58, 1.09, 60.14], [-15.67, 7.1, 58.4], [-13.58, 5.9, 56.35], [-13.58, 1.1, 54.66], [-15.67, 7.11, 52.94], [-15.67, 2.3, 50.89], [-13.58, 1.11, 49.15], [-15.67, 7.1, 46.11], [-13.58, 5.9, 44.37], [-13.58, 1.1, 42.32], [-15.67, 7.1, 40.6], [-15.66, 2.32, 38.88], [-13.59, 1.14, 36.88], [-15.7, 7.14, 34.99], [-17.76, 1.09, 60.14], [-19.85, 7.1, 58.4], [-17.76, 5.9, 56.35], [-17.76, 1.1, 54.66], [-19.85, 7.11, 52.94], [-19.85, 2.3, 50.89], [-17.76, 1.11, 49.15], [-19.85, 7.1, 46.11], [-17.76, 5.9, 44.37], [-17.76, 1.1, 42.32], [-19.85, 7.1, 40.6], [-19.86, 2.33, 38.87], [-17.77, 1.03, 36.78], [-19.82, 7.11, 34.98], [-15.67, 4.69, 60.14], [-17.76, 3.49, 58.4], [-15.67, 2.3, 56.35], [-15.67, 4.7, 54.66], [-17.76, 3.5, 52.94], [-17.76, 5.91, 50.89], [-15.67, 4.71, 49.15], [-17.76, 3.49, 46.11], [-15.67, 2.29, 44.37], [-15.67, 4.7, 42.32], [-17.76, 3.5, 40.6], [-17.77, 5.92, 38.9], [-15.69, 4.77, 36.88], [-17.8, 3.48, 35.14], [-1.04, 1.09, 60.14], [-3.12, 7.1, 58.4], [-1.04, 5.9, 56.35], [-1.04, 1.1, 54.66], [-3.13, 7.11, 52.94], [-3.13, 2.3, 50.89], [-1.04, 1.11, 49.15], [-3.13, 7.1, 46.11], [-1.04, 5.9, 44.37], [-1.04, 1.1, 42.32], [-3.13, 7.1, 40.6], [-3.12, 2.29, 38.87], [-1.02, 1.13, 36.84], [-3.13, 7.18, 35.05], [-19.85, 4.69, 60.14], [-1.03, 3.49, 58.4], [-19.85, 2.3, 56.35], [-19.85, 4.7, 54.66], [-1.04, 3.5, 52.94], [-1.04, 5.91, 50.89], [-19.85, 4.71, 49.15], [-1.04, 3.49, 46.11], [-19.85, 2.29, 44.37], [-19.85, 4.7, 42.32], [-1.04, 3.5, 40.6], [-1.05, 5.91, 38.88], [-19.86, 4.73, 36.86], [-1.08, 3.58, 35.14], [-5.22, 1.09, 60.14], [-7.31, 7.1, 58.4], [-5.22, 5.9, 56.35], [-5.22, 1.1, 54.66], [-7.31, 7.11, 52.94], [-7.31, 2.3, 50.89], [-5.22, 1.11, 49.15], [-7.31, 7.1, 46.11], [-5.22, 5.9, 44.37], [-5.22, 1.1, 42.32], [-7.31, 7.1, 40.6], [-7.31, 2.33, 38.86], [-5.25, 1.1, 36.82], [-7.33, 7.09, 35.0], [-3.13, 4.69, 60.14], [-5.21, 3.49, 58.4], [-3.13, 2.3, 56.35], [-3.13, 4.7, 54.66], [-5.22, 3.5, 52.94], [-5.22, 5.91, 50.89], [-3.13, 4.71, 49.15], [-5.22, 3.49, 46.11], [-3.13, 2.29, 44.37], [-3.13, 4.7, 42.32], [-5.22, 3.5, 40.6], [-5.22, 5.92, 38.9], [-3.14, 4.83, 36.94], [-5.22, 3.54, 35.1], [-9.4, 1.09, 60.14], [-11.49, 7.1, 58.4], [-9.4, 5.9, 56.35], [-9.4, 1.1, 54.66], [-11.49, 7.11, 52.94], [-11.49, 2.3, 50.89], [-9.4, 1.11, 49.15], [-11.49, 7.1, 46.11], [-9.4, 5.9, 44.37], [-9.4, 1.1, 42.32], [-11.49, 7.1, 40.6], [-11.51, 2.31, 38.88], [-9.38, 1.07, 36.8], [-11.48, 7.16, 35.03], [-7.31, 4.69, 60.14], [-9.4, 3.49, 58.4], [-7.31, 2.3, 56.35], [-7.31, 4.7, 54.66], [-9.4, 3.5, 52.94], [-9.4, 5.91, 50.89], [-7.31, 4.71, 49.15], [-9.4, 3.49, 46.11], [-7.31, 2.29, 44.37], [-7.31, 4.7, 42.32], [-9.4, 3.5, 40.6], [-9.39, 5.92, 38.9], [-7.31, 4.7, 36.84], [-9.35, 3.5, 35.09], [-11.49, 4.69, 60.14], [-13.58, 3.49, 58.4], [-11.49, 2.3, 56.35], [-11.49, 4.7, 54.66], [-13.58, 3.5, 52.94], [-13.58, 5.91, 50.89], [-11.49, 4.71, 49.15], [-13.58, 3.49, 46.11], [-11.49, 2.29, 44.37], [-11.49, 4.7, 42.32], [-13.58, 3.5, 40.6], [-13.57, 5.9, 38.86], [-11.47, 4.81, 36.91], [-13.56, 3.59, 35.18]], "largest_force_eV_per_A": 0.014}, "notes_on_the_results": {"warnings": ["Spin–orbit coupling may close or invert GeSb₂Te₄'s gap, so its edges may be out by a few tenths of an eV.", "The comparison with measurements had no search of the whole zone, and took every spin–orbit shift from r²SCAN, so it doesn't test how the edges of GeSb₂Te₄ are found here."], "why_null": "Values of valence_offset_eV, conduction_offset_eV, interface_dipole_eV and alignment that aren't known to be sound are left out."}, "run_times": ["structure search with the learned potential PET-MAD and D3 (260 atoms): 391 s on 16 vCPUs (AMD EPYC).", "r²SCAN+rVV10 potentials and edges of a bulk crystal in our DFT code, 2 runs (7 to 10 atoms): 10 to 18 s each on 16 vCPUs (AMD EPYC, Intel Xeon).", "HSE06 band edges of a bulk crystal in our DFT code, 2 runs (7 to 10 atoms): 20 to 31 s each on 16 vCPUs (AMD EPYC).", "r²SCAN+rVV10 relaxation of a slab in our DFT code (260 atoms): 1,678 s on 60 vCPUs (Intel Xeon).", "r²SCAN+rVV10 single point of a slab in our DFT code (260 atoms): 777 s on 60 vCPUs (AMD EPYC).", "r²SCAN+rVV10 relaxation of a slab in our DFT code, 2 runs (120 to 140 atoms): 127 to 175 s each on 16 vCPUs (AMD EPYC, Intel Xeon).", "r²SCAN+rVV10 single point of a slab in our DFT code, 2 runs (120 to 140 atoms): 166 to 184 s each on 16 vCPUs (AMD EPYC).", "r²SCAN+rVV10 relaxation of a slab in our DFT code, with no result as it stopped with an error, 2 runs: 673 to 748 s each on 16 vCPUs (AMD EPYC).", "HSE06 band edges of Ba₂ZnSb₂, at listed points and over the zone, in our DFT code (10 atoms): 20 s on 16 vCPUs (AMD EPYC).", "HSE06 band edges of GeSb₂Te₄, at listed points and over the zone, in our DFT code (7 atoms): 35 s on 16 vCPUs (Intel Xeon).", "HSE06 band edges of GeSb₂Te₄ over the zone, without and with spin–orbit coupling, each started from r²SCAN, in our DFT code (7 atoms): 131 s on 16 vCPUs (Intel Xeon)."]}